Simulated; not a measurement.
{"formula": "CsK2At3", "space_group": "P-3m1", "property": "orbital make-up of the electronic states", "method": {"name": "r²SCAN+rVV10, with Löwdin's projections of the states", "program": "our DFT code", "known_error": "In our tests on 61 crystals, our DFT code and VASP agreed within 0.05 eV on a centre and 1 point on a share nine times in ten, but another choice of orbitals often changes a share by 10 to 60% of itself, and typically moves a centre by 0.1 eV, or by 0.3 for an early metal's d and 0.7 for a metal's p."}, "notes": ["Our DFT code projects the states on free atoms' orbitals, made orthogonal by Löwdin's method, and our own script averages over energy, so counts and shares are approximate.", "A shell's centre is the mean energy of the middle 80% of its filled states, over all its element's atoms, and its marks are the means around their 10% and 90% points. Its count includes its share of the bonds, so a formally empty shell has one too.", "Energies are from the valence-band top, and states are counted down to −17 eV. A shell may have gaps between its marks, so its centre is a mean and needn't be a level. Weight in a distant band can pull a mark far out, and the centre too.", "The shares of the highest filled and the lowest empty state are means over any states that are degenerate with them. Those within 0.3 eV can differ, since a flatter band nearby can outweigh that state.", "The empty d shell of Cs isn't projected on, so the other atoms' shares take in part of that weight.", "These states are calculated without spin–orbit coupling, which would split At 6p and Cs 5p.", "The remaining notes are on the crystal's structure and ground state.", "Nearly all the compounds of At from which the hull is built are copies of like elements' compounds, so a missing competing phase is likelier than usual.", "Spin–orbit coupling, left out unless a result names it, is strong in At. In our r²SCAN tests it raised four astatides' formation energies by 0.2 eV per At atom, lowered KAtF₄'s by as much, and narrowed the astatides' gaps by up to 0.9 eV.", "The gap in r²SCAN+rVV10 is typically 20 to 30% too narrow, by our tests.", "With spin–orbit coupling a gap in r²SCAN+rVV10 is usually too narrow, so it needn't be nearer the real one than the gap without."], "caution": "Some of these results are doubtful; see the notes after them.", "structure": {"cell": {"a": 5.202, "c": 12.928}, "sites": [["Cs", "1a", 0, 0, 0], ["K", "2d", "1/3", "2/3", 0.3446], ["At", "1b", 0, 0, 0.5], ["At", "2d", "1/3", "2/3", 0.8102]], "relaxed_in": "r²SCAN+rVV10", "starting_structure": "a guess, made by putting other elements into another crystal's structure, with its cell estimated from like compounds, by learned potentials and a fit to DFT's volumes"}, "values": {"filled_shells": {"Cs 5p": {"electrons_per_atom": 6.0, "centre_eV": -7.38, "lower_mark_eV": -7.5, "upper_mark_eV": -7.3}, "K 3p": {"electrons_per_atom": 6.0, "centre_eV": -12.64, "lower_mark_eV": -12.9, "upper_mark_eV": -12.5}, "At 6p": {"electrons_per_atom": 5.7, "centre_eV": -0.56, "lower_mark_eV": -1.1, "upper_mark_eV": -0.2}}, "shares_within_0.3_eV_of_the_valence_band_top_percent": {"At 6p": 98, "the rest": 2}, "shares_within_0.3_eV_of_the_conduction_band_bottom_percent": {"At 6p": 3, "the rest": 97}, "shares_of_the_highest_filled_state_percent": {"At 6p": 99, "the rest": 1}, "shares_of_the_lowest_empty_state_percent": {"the rest": 100}}, "ground_state": {"method": "r²SCAN+rVV10", "program": "our DFT code", "energy_above_hull_meV_per_atom": 19, "magnetic_order": "none"}, "notes_on_the_results": {"notes": ["The highest energy at which Cs 5p holds most of the states is −7.30 eV, and the next band begins 5.95 eV above that. The highest energy at which K 3p holds most of the states is −12.40 eV, and the next band begins 4.90 eV above that.", "The rest of the states lies in shells that aren't named, such as most elements' outer s, or in no orbital, as between the atoms. At the conduction-band bottom it is so large that the named shells are a poor description. Most metals' empty p shells aren't projected on, so their neighbours' counts and shares take in part of that weight."]}, "run_times": {"this_property": ["Our DFT code, r²SCAN+rVV10 single point with density of states (6 atoms, 108 k-points, 720-point k-mesh for the density of states): 29 s on 16 vCPUs (Intel Xeon)."]}}